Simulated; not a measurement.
{"formula": "Ti2Zn5Sn", "space_group": "Pbam", "property": "Bader charges", "method": {"name": "r²SCAN, with Bader's analysis of the density", "program": "our DFT code", "known_error": "In our tests on over 100 crystals, our DFT code's and VASP's mean charges of an element differed by 0.01 e in the median, and by about 0.3 e at most, in perchlorates, where our DFT code's match a calculation with all the electrons."}, "notes": ["A Bader charge is not an oxidation state: in a salt it's usually smaller, and in an alloy it also counts how the atoms share the space.", "Our own script averages the atoms' charges, and gives any maximum of the density on a bond between two like atoms of a non-metal or metalloid to those atoms.", "Electrons between the atoms, as in an electride, count as an atom's unless the density has a maximum there.", "The values leave out spin–orbit coupling."], "values": {"mean_charges_e": {"Ti": 1.21, "Zn": -0.35, "Sn": -0.65}, "mean_basin_volumes_Å3": {"Ti": 11.4, "Zn": 15.9, "Sn": 22.4}}, "structure": {"cell": {"a": 5.635, "b": 11.229, "c": 3.934}, "sites": [["Ti", "4g", 0.2457, 0.3756, 0], ["Zn", "2b", 0, 0, 0.5], ["Zn", "4g", 0.231, 0.1335, 0], ["Zn", "4h", 0.0047, 0.7576, 0.5], ["Sn", "2d", 0, 0.5, 0.5]], "relaxed_in": "r²SCAN", "starting_structure": "a guess, made by putting other elements into another crystal's structure, and relaxing or resizing it with learned potentials"}, "ground_state": {"method": "r²SCAN", "program": "our DFT code", "energy_above_hull_meV_per_atom": 0, "magnetic_order": "none"}, "run_times": {"this_property": ["Our DFT code, r²SCAN single point with Bader charges (16 atoms, 378 k-points): 27 s on 16 vCPUs (AMD EPYC)."]}}